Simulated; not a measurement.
{"title": "Diffusion of Ni through tetragonal W₂N, as an interstitial", "series": ["Guests in tetragonal W₂N, between the sites", "Ni in conducting nitrides, between the sites"], "method": "Plane-wave PAW DFT in our DFT code, in a neutral periodic cell of the ideal crystal, of fixed size, at 0 K, with no zero-point energy or spin–orbit coupling. The learned potential PET-MAD-S 1.6 proposed starting structures, and gives none of the values. r²SCAN relaxed them with quicker settings: a 2×2×2 k-mesh, a smearing of 0.2 eV, coarser grids, larger cores for a host's late metals, and plane waves that fade out around 390 eV. r²SCAN's energies are single points at those structures, on a 6×6×6 mesh (interpolated from a coarser one) with that cutoff at 510 eV and a search for lower electronic and magnetic states, and are extrapolated from a smearing of 0.1 eV to none. PBEsol, RPBE and optB86b-vdW gave single points on the coarse mesh, with spin only where r²SCAN has moments and with those structures stretched to each one's own lattice, and take r²SCAN's correction for the mesh. HSE06 did likewise at r²SCAN's lattice, for r²SCAN's lowest form and highest saddle alone, though a hybrid on so coarse a mesh is unreliable in a conductor.", "search": "The potential found 32 forms and tried 108 paths between them. r²SCAN then made 25 relaxations, screened the saddles that could matter by single points, and made 10 climbing-image elastic bands, from bent starts. No saddle's vibrations were calculated. The search lets the guest push out a host atom that stays near, but adds no other defect to the ideal crystal. This is diffusion through the perfect lattice, while in a real film grain boundaries are often much faster.", "definitions": "The migration barrier is the highest saddle of the lowest path found on which the guest can travel without end, over the defect's lowest form. The highest saddle over the guest's own element is the solution energy plus the barrier. The guest comes from face-centred cubic Ni, whose atoms' moments, in μB, are 0.7 in r²SCAN, 0.6 in PBEsol, 0.7 in RPBE and 0.6 in optB86b-vdW. A relaxation volume is by how much the defect would swell the crystal at a fixed shape (which the bulk modulus also assumes), and directions are on the conventional cell's three axes.", "known_errors": "Interstitials' barriers in compounds haven't been checked against measurements. In tests, a final mesh 1.6 times as dense moved 9 barriers by 0.01 eV on average (0.4% of their size, and 0.03 eV at most), and 21 vacancies' formation energies by 0.03 eV on average (1.4% of their size, and 0.13 eV at most). Cells of twice the size moved 14 barriers by 0.09 eV on average (3.0% of their size, and 0.39 eV at most), and 12 vacancies' formation energies by 0.07 eV on average (2.3% of their size, and 0.29 eV at most). VASP in our DFT code's place moved 7 barriers by 0.01 eV on average (0.3% of their size, and 0.02 eV at most), and 4 vacancies' formation energies by 0.01 eV on average (0.3% of their size, and 0.02 eV at most). The search can miss a lower path or form. Of 53 routes that a test searched again, twice as hard and with other potentials, 4 ended with a saddle or a resting form over 0.1 eV lower, and 2 with one that much higher, by up to 23% of the barrier. ", "doubts": ["Some of these results are doubtful; see the notes after them."], "host": {"name": "tetragonal W₂N", "structure": "β-Mo₂N type, which is rock salt with ordered vacancies on half the nitrogen sites", "space_group": "I4_1/amd (141)", "r²SCAN lattice constants, Å": [4.288, 4.288, 7.86], "r²SCAN bulk modulus, GPa": 364, "supercell": "96 sites, at least 11.63 Å from their images", "formation energy, eV per atom": {"r²SCAN": -0.11, "PBEsol": -0.22, "RPBE": 0.06, "optB86b-vdW": -0.2}, "r²SCAN mean Bader charges, e": {"W": 0.84, "N": -1.68}}, "values": {"migration barrier, eV": {"r²SCAN": 2.28, "PBEsol": 2.57, "RPBE": 2.32, "optB86b-vdW": 2.5, "HSE06": 2.24}, "solution energy, eV": {"r²SCAN": 3.27, "PBEsol": 2.89, "RPBE": 2.89, "optB86b-vdW": 2.84}, "highest saddle over the guest's own element, eV": {"r²SCAN": 5.55, "PBEsol": 5.46, "RPBE": 5.21, "optB86b-vdW": 5.34}, "directions": "That barrier is for travel in all three dimensions.", "agreement": "r²SCAN, PBEsol, RPBE and optB86b-vdW put the migration barrier from 2.28 to 2.57 eV, a spread of 13% of r²SCAN's value."}, "rates": {"about": "Each is log₁₀ of a rate in s⁻¹, as ν exp(−E/kT) with that functional's energy. ν is 4.5 THz, the frequency in a sine-shaped well of the limiting hop's r²SCAN height, length and mass. That leaves out the entropy and the number of equivalent hops, which can add two or more decades, and an error of 0.1 eV is 0.75 decades at 400 °C.", "one interstitial's passages over the highest saddle": {"100 °C": {"r²SCAN": -18.1, "PBEsol": -22.1, "RPBE": -18.7, "optB86b-vdW": -21.2}, "400 °C": {"r²SCAN": -4.4, "PBEsol": -6.6, "RPBE": -4.7, "optB86b-vdW": -6.1}, "800 °C": {"r²SCAN": 2.0, "PBEsol": 0.6, "RPBE": 1.8, "optB86b-vdW": 0.9}}}, "the lowest form, in r²SCAN": {"form": "The guest lies off the sites, 1.83 Å from the nearest.", "guest's nearest atoms' distances, Å": {"W": [2.21, 2.21, 2.32, 2.32, 2.43, 2.43]}, "guest's Bader charge, e": -0.88, "guest's Bader volume, Å³": 11.5, "guest's moment, μB": 0.0, "relaxation volume, Å³": 15.3, "atoms around the guest (x y z from it, Å)": "W -0.31 -0.11 -2.18; W -0.11 -0.31 2.18; W 2.32 -0.09 -0.10; W -0.09 2.32 0.10; W -0.09 -2.42 0.16; W -2.42 -0.09 -0.16; N 2.03 -0.10 2.03; N -0.10 2.03 -2.04; N 2.04 2.04 0.00; N -0.09 -2.22 -1.98; N -2.22 -0.09 1.98; N 2.04 -2.20 -0.02; N -2.20 2.04 0.02; N -2.20 -2.20 0.00"}, "the highest saddle, in r²SCAN": {"on a hop in which": "the guest moves 3.05 Å", "guest's nearest atoms' distances, Å": {"N": [2.03, 2.03], "W": [2.16, 2.16, 2.38, 2.38]}, "guest's Bader charge, e": -0.17, "guest's Bader volume, Å³": 10.1, "guest's moment, μB": 0.0, "relaxation volume, Å³": 17.8, "atoms around the guest (x y z from it, Å)": "N -1.08 1.42 0.95; N 1.08 1.42 -0.95; W -1.54 -0.89 1.23; W 1.54 -0.89 -1.23; W -1.15 1.68 -1.23; W 1.15 1.68 1.24; W -1.03 -0.64 -2.81; W 1.03 -0.64 2.81; N -1.10 -2.86 0.92; N 1.10 -2.86 -0.92; W -1.06 -2.80 -1.18; W 1.06 -2.80 1.18; N 1.06 -0.60 -3.19; N -1.06 -0.60 3.19; W -3.28 -0.67 -0.89; W 3.29 -0.67 0.89"}, "path": {"about": "Energies here are r²SCAN's with the quicker settings, over form A, which is the lowest with the final ones. These hops can be repeated without end, and each round advances the guest by 1.97 Å along [0 0 1] on average.", "forms": {"A": {"energy, eV": 0.0, "form": "The guest lies off the sites, 1.83 Å from the nearest."}}, "hops": [{"from": "A", "to": "A", "in which": "the guest moves 3.05 Å", "top, eV": 2.26}]}, "notes_on_the_results": {"doubts": ["In r²SCAN this ideal crystal would gain by forming vacancies at any chemical potentials, so a real one probably differs from it, and nothing is given for an equilibrium.", "With the quicker settings r²SCAN also found a structure 0.45 eV under the lowest interstitial, in which the defect has come apart or disordered the host. It isn't counted."]}, "run_times": ["r²SCAN relaxation of the perfect supercell, in our DFT code (96 atoms): 58 s on 16 vCPUs (AMD EPYC).", "r²SCAN single points at the full cutoff, on the fine mesh with a search for lower electronic states, and on the coarse mesh, in our DFT code, 5 runs (96 to 97 atoms): 834 to 1,712 s each on 16 vCPUs (AMD EPYC, Intel Xeon).", "single points in PBEsol, RPBE, optB86b-vdW, in our DFT code, 2 runs (96 to 97 atoms): 110 to 743 s each on 8 vCPUs (AMD EPYC).", "relaxations of a reference crystal or molecule in each functional, in our DFT code, 8 runs (1 to 6 atoms): 7 to 37 s each on 8 vCPUs (AMD EPYC).", "a search for forms and paths with the learned potential PET-MAD-S 1.6, which only proposes structures, 2 runs (97 atoms): 2,600 to 3,454 s each on 8 vCPUs (AMD EPYC).", "a stretch of the search for the lowest path, which is many r²SCAN relaxations and elastic bands, in our DFT code, 3 runs (97 atoms): 869 to 3,245 s each on 16 vCPUs (AMD EPYC).", "single points in HSE06, in our DFT code (97 atoms): 44 s on one H200."]}